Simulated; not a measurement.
{"reaction": "Pt(CH3)2 + H2 → PtH2(CH3)2", "what": "Oxidative addition in the gas: the metal inserts into the H–H bond of H2.", "about": "One reaction of two uncharged molecules in the gas. The first is a precursor for atomic layer or chemical vapour deposition, a fragment of one or the product of its earlier exchanges, and the other a co-reactant, etchant, by-product or radical that it may meet. Such reactions run where doses overlap, and are only analogues of those on a surface. The reaction was listed by rule, so the same pair may react faster in another way, and its molecules may never have been made. Each is taken as a monomer, though some, such as BH3 and many of Al's, dimerise. Formulas show which atoms are joined, and no multiple bonds.", "method": {"program": "PySCF 2.15.1, in Gaussian basis sets with density fitting. Elements beyond Kr have scalar-relativistic core potentials, and lighter ones no relativity.", "search": "The learned potential OrbMol-v2 searched each molecule's shapes, conformers and spins. It sought the path from random guesses with the bonds half made, and by drawing the free molecules together, and followed each saddle down on both sides. Isomers of one complex are taken to interconvert freely.", "structures": "The lowest few forms of each molecule and the lowest path's saddles were relaxed in ωB97X-D3(BJ), in def2-TZVP with def2-SVP on C and H. So were that path's intermediates, and the reactants' complex and the deepest one where the potential binds them by over 34 kJ/mol, in one whole spin. That functional also gave the harmonic vibrations (by finite differences), the dipoles, the Mayer bond orders and the Hirshfeld charges, whose free atoms are spherical, spin-restricted Hartree–Fock ones."}, "no_result": "PtH2(CH3)2 has no result, as its calculation gave no sound minimum. So no path was sought.", "run_times": ["search over shapes, conformers and spins, with the learned potential OrbMol-v2, 3 runs (2 to 11 atoms): 12 to 27 s each on 4 vCPUs (Intel Xeon).", "ωB97X-D3(BJ) relaxations and vibrations, and single points in four functionals, in PySCF, 2 runs (9 to 11 atoms): 113 to 528 s each on 8 vCPUs (AMD EPYC).", "ωB97X-D3(BJ) relaxations and vibrations, and single points in four functionals, in PySCF (2 atoms): 8 s on 4 vCPUs (AMD EPYC)."]}